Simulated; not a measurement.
{"reaction": "AlH2(C2H5) + SiH4 → AlH3 + SiH3CH2CH3", "what": "Exchange of ligands in the gas: C2H5 on Al changes places with H on the Si of SiH4.", "about": "One reaction of two uncharged molecules in the gas. The first is a precursor for atomic layer or chemical vapour deposition, a fragment of one or the product of its earlier exchanges, and the other a co-reactant, etchant, by-product or radical that it may meet. Such reactions run where doses overlap, and are only analogues of those on a surface. The reaction was listed by rule, so the same pair may react faster in another way, and its molecules may never have been made. Each is taken as a monomer, though some, such as BH3 and many of Al's, dimerise. Formulas show which atoms are joined, and no multiple bonds.", "method": {"program": "PySCF 2.15.1, in Gaussian basis sets with density fitting. Elements beyond Kr have scalar-relativistic core potentials, and lighter ones no relativity.", "search": "The learned potential OrbMol-v2 searched each molecule's shapes, conformers and spins. It sought the path from random guesses with the bonds half made, and by drawing the free molecules together, and followed each saddle down on both sides. Isomers of one complex are taken to interconvert freely.", "structures": "The lowest few forms of each molecule and the lowest path's saddles were relaxed in ωB97X-D3(BJ), in def2-TZVP with def2-SVP on C and H. So were that path's intermediates, and the reactants' complex and the deepest one where the potential binds them by over 34 kJ/mol, in one whole spin. That functional also gave the harmonic vibrations (by finite differences), the dipoles, the Mayer bond orders and the Hirshfeld charges, whose free atoms are spherical, spin-restricted Hartree–Fock ones.", "energies": "Single points on those structures in def2-TZVPD, with no counterpoise correction. ωB97M-V is the main method, and each molecule has the spin that is lowest in it. Open shells are unrestricted, and so is a singlet saddle, pair's complex or molecule with a partly filled d shell, where ωB97X-D3(BJ) finds that lower. Those states were tested for stability only in that functional, from which the others start. The d⁰ molecules of Cr, Ru and Os were tested too, unless a doubt says otherwise, but are taken as open shells only where all four functionals prefer that by 8 kJ/mol or more, since exact exchange favours it. Other singlet molecules are restricted and untested. r²SCAN has no exact exchange, and usually puts barriers too low. Spin–orbit coupling is left out, but for the levels of free O, OH and halogen atoms, which are from separate first-order PBE0 runs in our DFT code.", "CCSD(T)": "On restricted Hartree–Fock orbitals with a frozen core, in def2-TZVPP, plus MP2's change on going to def2-QZVPP. It isn't extrapolated to a complete basis. Transition metals' outer s and p shells, and the d shells of Ga to Br and In to I, are correlated in these valence bases with no counterpoise correction, which overbinds their saddles and complexes (by up to 26 kJ/mol, or 39%, in a few tests in MP2).", "thermal_terms": "Ideal gases at 1 bar, of rigid rotors with unscaled harmonic vibrations, each in one conformer. The entropy of modes under about 100 cm⁻¹ is damped by Grimme's formula. All the methods share these terms.", "rates": "Transition-state theory from the free reactants over each saddle, with Eckart's tunnelling. That is in series with their meeting, as hard spheres 5 Å across, and with the products' parting, by detailed balance with such a meeting (or for a single product, with its falling apart at kT/h). They're forward rates, in the limit of high pressure, with any complex in a steady state. An error of 10 kJ/mol changes one eightfold at 300 °C. The shared entropies' error can be tenfold too, and isn't in the spread."}, "known_errors": ["Against measurements on small molecules, ωB97M-V missed three of our five marks. Its reaction enthalpies are off by 7 kJ/mol on average (8%) in 27 cases with no transition metal, which passed, and by 20 (24%) in 14 with one, which missed. Its 16 rates of abstraction are off threefold on average, which passed. Its 12 other rates are off twentyfold, and their changes between like cases by 106%, which missed. The worst are its only two of transition metals: Ti(NMe2)4 with NH3 is ten million times too slow, for no known reason, and Fe(CO)4 with H2, which changes spin, 20,000 times too fast. Its 20 activation energies are off by 7 kJ/mol (42%), which missed. In that order CCSD(T), which lacks that Ti case, is off by 6%, 16%, elevenfold, eightfold and 21%. Four more cases have no calculated rate. Nearly all the rates are of silanes and germanes, and none is of Mo, W, Ru, Rh or Ir, nor of an exchange between centres, a silylation, an addition to an oxo or a transfer of O.", "In 47 random cases with a rate, most of them small, a separate search from other random starts gave one over ten times higher in 1 (2%), by 300,000 times, and over ten times lower in 2.", "DFT refines only the potential's lowest saddle for a stage, unless that fails. "], "molecules": {"AlH2(C2H5)": {"spin": "singlet", "reacting_bonds": ["Al–C 1.95 Å, order 1.03"], "charges_e": ["Al +0.51"], "dipole_D": 0.8, "symmetry_number": 1}, "SiH4": {"spin": "singlet", "reacting_bonds": ["Si–H 1.48 Å, order 0.96"], "charges_e": ["Si +0.29"], "dipole_D": 0.0, "symmetry_number": 12}, "AlH3": {"spin": "singlet", "reacting_bonds": ["Al–H 1.59 Å, order 0.95"], "charges_e": ["Al +0.49"], "dipole_D": 0.0, "symmetry_number": 6}, "SiH3CH2CH3": {"spin": "singlet", "reacting_bonds": ["Si–C 1.87 Å, order 1.06"], "charges_e": ["Si +0.30"], "dipole_D": 0.87, "symmetry_number": 1}}, "reaction_enthalpy_at_298_K_kJ_mol": {"ωB97M-V": -3.4, "PW6B95-D3(BJ)": -2.2, "PBE0-D3(BJ)": -3.3, "r²SCAN-D4": -1.6, "CCSD(T)": -3.4, "range": "1.8 kJ/mol, of values near zero", "signs": "too near zero to tell"}, "of_which_zero_point_kJ_mol": 0.3, "reaction_entropy_at_298_K_J_mol_K": -3.9, "ωB97M-V_reaction_free_energy_at_1_bar_kJ_mol": {"100 °C": -2.1, "200 °C": -2.0, "300 °C": -2.0, "400 °C": -2.0}, "paths": [{"whole_spin": "singlet", "tries": 128, "path": "The lowest found. A lower one may exist.", "stages": [{"saddle_between": "the reactants' complex and the products' complex, by descents on the potential, whose saddle is like this one", "imaginary_mode_cm-1": "388i", "enthalpy_over_the_free_reactants_at_298_K_kJ_mol": {"ωB97M-V": 86.3, "PW6B95-D3(BJ)": 75.0, "PBE0-D3(BJ)": 69.5, "r²SCAN-D4": 70.1, "CCSD(T)": 88.9, "range": "19.4 kJ/mol, 25% of their mean size", "signs": "agree"}, "of_which_zero_point_kJ_mol": 13.6, "entropy_at_298_K_J_mol_K": -161.1, "parting": ["Al–C 2.09 Å, order 0.57", "Si–H 1.70 Å, order 0.44"], "forming": ["Al–H 1.66 Å, order 0.46", "Si–C 2.26 Å, order 0.52"], "other_bonds_between_the_two": ["Al–Si 2.59 Å, order 0.34"], "charge_on_the_first_reactants_atoms_e": 0.03, "structure_Å": "Al 0.00 0.00 0.00; C 0.43 -1.45 -1.44; H 1.37 -2.02 -1.58; H 0.74 -0.47 -1.88; C -0.70 -1.99 -2.32; H -0.41 -2.04 -3.38; H -0.99 -3.01 -2.01; H -1.60 -1.36 -2.24; H -1.40 0.61 -0.42; H 1.30 0.82 0.36; Si 0.33 -2.51 0.55; H 1.71 -2.30 1.06; H 0.34 -3.66 -0.40; H -0.28 -1.08 1.23; H -0.55 -3.09 1.61"}]}], "rates": {"°C": [100, 200, 300, 400], "log10_rate_constant_cm3_per_molecule_and_s": {"ωB97M-V": [-26.8, -24.1, -22.2, -20.9], "PW6B95-D3(BJ)": [-25.3, -22.8, -21.2, -20.0], "PBE0-D3(BJ)": [-24.5, -22.2, -20.7, -19.6], "r²SCAN-D4": [-24.6, -22.3, -20.8, -19.7], "CCSD(T)": [-27.2, -24.4, -22.5, -21.1], "range": [2.7, 2.2, 1.8, 1.5]}, "ωB97M-V_log10_chance_per_collision": [-17.5, -14.8, -13.0, -11.7], "ωB97M-V_limited_at_300_°C_by": "a saddle", "ωB97M-V_tunnelling_factor_at_the_highest_saddle": [1.1, 1.1, 1.0, 1.0]}, "run_times": ["search over shapes, conformers and spins, with the learned potential OrbMol-v2, 4 runs (4 to 11 atoms): 13 to 21 s each on 4 vCPUs (AMD EPYC, Intel Xeon).", "ωB97X-D3(BJ) relaxations and vibrations, and single points in four functionals, in PySCF, 4 runs (4 to 11 atoms): 15 to 173 s each on 4 vCPUs (AMD EPYC).", "search for a reaction's path, with the learned potential OrbMol-v2, 2 runs (15 atoms): 329 to 339 s each on 16 vCPUs (AMD EPYC).", "ωB97X-D3(BJ) saddle search and vibrations, and single points in four functionals, in PySCF (15 atoms): 194 s on 8 vCPUs (AMD EPYC).", "CCSD(T) in a triple-zeta basis, and MP2 in that and a quadruple-zeta one, in PySCF, 2 runs (11 to 15 atoms): 120 to 390 s each on 8 vCPUs (AMD EPYC).", "CCSD(T) in a triple-zeta basis, and MP2 in that and a quadruple-zeta one, in PySCF, 3 runs (4 to 10 atoms): 7 to 125 s each on 4 vCPUs (AMD EPYC)."]}